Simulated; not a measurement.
{"formula": "CuScS2", "space_group": "C2/m", "property": "lattice thermal conductivity", "of": {"temperature_K": 300}, "method": {"name": "the phonons' Boltzmann equation with three-phonon, four-phonon and isotope scattering, and wave-like tunnelling between branches, on forces from r²SCAN", "program": "The DFT code, phono3py 4.13 and FourPhonon 1.3, with our own scripts for the force constants", "known_error": "In our test of r²SCAN near 300 K on 44 crystals that are bonded in three dimensions, it lay typically 13% above single crystals' measured values and 50% above polycrystals', and one in ten was off by a factor of 2."}, "notes": ["The crystal is taken as perfectly ordered, and any mixing of its elements on one kind of site, as in a solid solution, would usually lower the conductivity, and greatly if their masses differ widely.", "The conductivity is a mean over directions, for the perfect lattice as it is at 0 K, whether or not that survives to this temperature.", "The force constants were fitted to the forces in 178 randomly displaced supercells, with Born charges found by perturbation theory with r²SCAN.", "The strongest bonds set the cubic forces' share, which says little of a loosely held atom.", "The carriers' medians are weighted by the heat that each mode carries, and that of the free path needn't be the product of the other two. These medians follow whichever modes still carry the heat, so more scattering can raise them.", "Branches are counted from the lowest at each wavevector.", "The phonons' mesh has 1,350 wavevectors, and a listed mode's share of the heat is that of all its equivalent wavevectors together. The modes nearest Γ also stand for the longer waves that the mesh misses, so their shares, and those of the lowest frequencies, depend on the mesh.", "Tunnelling between branches is in the conductivity, and is left out of the shares of the heat and of the medians.", "An element's sites are numbered in the order in which the structure lists them.", "Wavevectors q are in the reciprocal axes of the conventional cell.", "The remaining notes are on the crystal's structure and ground state.", "r²SCAN puts Cu's and Ag's filled d levels too high, so such a compound's gap is typically 0.6 to 1.1 eV too narrow, and can close."], "structure": {"cell": {"a": 13.703, "b": 3.73, "c": 6.441, "beta": 118.02}, "sites": [["Cu", "4i", 0.0573, 0, 0.3806], ["Sc", "4i", 0.2522, 0, 0.2557], ["S", "4i", 0.1316, 0, 0.7979], ["S", "4i", 0.3713, 0, 0.7061]], "relaxed_in": "r²SCAN", "starting_structure": "a guess, made by putting other elements into another crystal's structure, and relaxing or resizing it with learned potentials"}, "values": {"conductivity_W_per_m_K": 3.3, "conductivity_by_axis_W_per_m_K": {"a": 3.3, "b": 3.9, "c": 2.9}, "principal_conductivities_W_per_m_K": [2.6, 3.4, 3.9], "isotopically_pure_conductivity_W_per_m_K": 3.3, "conductivity_in_100_nm_grains_W_per_m_K": 2.1, "conductivity_by_axis_within_one_100_nm_grain_W_per_m_K": {"a": 1.8, "b": 2.8, "c": 1.7}, "frequency_below_which_heat_is_carried_in_100_nm_grains_cm-1": {"50%": 61, "90%": 165}, "percent_of_heat_by_the_lowest_three_branches_in_100_nm_grains": 76, "lattice_thermal_diffusivity_mm2_per_s": 1.6, "isochoric_heat_capacity_MJ_per_m3_K": 2.07, "heat_carriers": {"median_free_path_nm": 47, "median_speed_km_per_s": 2.8, "median_lifetime_ps": 13, "percent_of_heat_capacity_that_carries_half_the_heat": 0.39}, "frequency_below_which_heat_is_carried_cm-1": {"50%": 47, "90%": 130}, "percent_of_heat_by_frequency_cm-1": {"0 to 25": 19, "25 to 50": 37, "50 to 75": 22, "75 to 100": 7, "100 to 125": 4, "125 to 150": 3, "150 to 175": 2, "175 to 200": 1, "200 to 225": 1, "over 225": 4}, "percent_of_heat_by_branch": {"1": 34, "2": 28, "3": 23, "4": 1, "5": 1, "6": 1, "7 to 24": 11}, "modes_that_carry_the_most_heat": [{"branch": 1, "at": "q = (1/5, 0, 0)", "equivalent_wavevectors": 2, "frequency_cm-1": 15, "speed_km_per_s": 2.8, "lifetime_ps": 300, "percent_of_heat": 5.2}, {"branch": 3, "at": "q = (1/5, 0, 0)", "equivalent_wavevectors": 2, "frequency_cm-1": 33, "speed_km_per_s": 6.0, "lifetime_ps": 47, "percent_of_heat": 3.9}, {"branch": 1, "at": "q = (0, 0, 1/9)", "equivalent_wavevectors": 2, "frequency_cm-1": 19, "speed_km_per_s": 3.0, "lifetime_ps": 160, "percent_of_heat": 3.7}, {"branch": 1, "at": "q = (0, 1/15, 0)", "equivalent_wavevectors": 2, "frequency_cm-1": 16, "speed_km_per_s": 2.7, "lifetime_ps": 150, "percent_of_heat": 3.0}, {"branch": 3, "at": "q = (1/5, 0, −1/9)", "equivalent_wavevectors": 2, "frequency_cm-1": 34, "speed_km_per_s": 5.3, "lifetime_ps": 35, "percent_of_heat": 2.5}, {"branch": 2, "at": "q = (1/5, 0, −1/9)", "equivalent_wavevectors": 2, "frequency_cm-1": 22, "speed_km_per_s": 3.4, "lifetime_ps": 81, "percent_of_heat": 2.4}, {"branch": 3, "at": "q = (0, 1/15, 0)", "equivalent_wavevectors": 2, "frequency_cm-1": 38, "speed_km_per_s": 6.1, "lifetime_ps": 22, "percent_of_heat": 2.2}, {"branch": 2, "at": "q = (0, 1/15, 0)", "equivalent_wavevectors": 2, "frequency_cm-1": 22, "speed_km_per_s": 3.6, "lifetime_ps": 62, "percent_of_heat": 2.1}], "heat_capacity_weighted_anharmonic_linewidth_percent_of_frequency": 3.3, "cubic_forces_at_classical_thermal_displacements_percent_of_harmonic": 21, "four_phonon_percent_of_heat_carrying_phonons_scattering": 12, "tunnelling_percent_of_conductivity": 6}, "ground_state": {"method": "r²SCAN", "program": "dft", "energy_above_hull_meV_per_atom": 0, "magnetic_order": "none"}, "notes_on_the_results": {"notes": ["The direction of the lowest principal value lies 9° from the normal to a and b.", "The conductivity would be 15% higher without four-phonon scattering, and 1% lower in the relaxation-time approximation.", "Our own correction for the longest sound waves, which phono3py's mesh samples poorly, gives 16% of the conductivity.", "The grains' walls are taken to scatter every phonon. The conductivity in grains includes 0.20 W/(m K) of tunnelling, which was calculated again with the walls' scattering added to the modes' widths. The values by axis within one grain include tunnelling.", "Tunnelling isn't calculated again for the mean values without four-phonon scattering and with one isotope of each element, but is held at 0.20 W/(m K).", "By the fitted force constants, the lowest optical mode at Γ is 88 cm⁻¹, moving the atoms mostly along b, with 85% of its kinetic energy on Cu and 12% on S (11% on S2); and the lowest mode of the waves that double the cell, at the zone-boundary point q = (1, 0, 0), is 49 cm⁻¹, moving the atoms mostly along b, with 46% of its kinetic energy on Cu, 30% on S (17% on S2 and 13% on S1) and 24% on Sc. A mode can be low because its atoms are heavy, so these shares needn't show which atom is held most loosely.", "A separate calculation of its harmonic spectrum, by frozen waves, found no imaginary mode at its own wavevectors."]}, "run_times": {"this_property": ["Drawing of randomly displaced supercells: 1 s on 4 vCPUs (Intel Xeon).", "r²SCAN single point, 90 runs: from 13 s (24 atoms, 15 k-points) to 32 s (32 atoms, 15 k-points) on 4 vCPUs (AMD EPYC), summing to 33 min.", "r²SCAN single point, 92 runs: from 7 s (40 atoms, 12 k-points) to 21 s (40 atoms, 32 k-points) on 16 vCPUs (AMD EPYC), summing to 16 min.", "r²SCAN DFPT permittivity and Born charges with their ground state (8 atoms, 160 k-points, further k-points of its own for the field's response): 27 s on 16 vCPUs (AMD EPYC).", "phono3py and FourPhonon, phonon Boltzmann transport with three-phonon scattering and randomly sampled four-phonon processes, after a fit of force constants to given forces (8 atoms, 1,350 three-phonon q-points): 8.0 min on 16 vCPUs (AMD EPYC).", "Together these used 8.8 vCPU-hours."]}}